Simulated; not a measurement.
{"property": "binding of a point defect to a dislocation", "host": "Nb", "host_structure": "bcc", "dislocation": "1/2⟨111⟩ edge dislocation", "burgers_vector": "1/2⟨111⟩, 2.83 Å long", "line": "⟨112⟩", "glide_plane": "{110}", "defect": "Os in place of Nb", "series": ["Substitutes for Nb, and its vacancy, at the 1/2⟨111⟩ edge dislocation in Nb, by defect", "Os in place of Nb at the dislocations of Nb, by dislocation", "Substitutional Os at the 1/2⟨111⟩ edge dislocation in bcc elements, by host"], "definition": "The defect's energy in the perfect crystal less that at its best place found at the core, each over the same cell without it, so that a positive value means attraction. The defect is defined by the atoms added and removed, and may take any shape.", "cell": "A periodic cell of 414 atoms, 8.0 Å long along the line, has two straight dislocations of opposite sign. Each lies 20 Å from the nearest other, and the cell was strained to cancel its mean normal stresses across the line, which leaves shear stresses of up to 0.2 GPa. One dislocation takes the defect.", "method": "Plane-wave PAW DFT in our DFT code, at 0 K, with no vibrations or spin–orbit coupling. Every run has a cutoff of 330 eV (the middle of its fade, and below the program's default for many elements) and Gaussian smearing of 0.25 eV. PBEsol relaxed the structures, at its own lattice. The values in r²SCAN and RPBE are single points on those, scaled to each one's own volume. Each supercell's energy follows our DFT code's search for lower electronic states, magnetic ones included. The reference is a perfect supercell of 216 atoms with the same length along the line. Forces are under 0.02 eV/Å, with the atoms over 11 Å across the line from the defect held, on a 1×1×2 k-mesh that is shifted by a quarter step. Half-shifted meshes of 2×2×8 and 3×3×8 in the two cells, run from the same moments with no new search, change PBEsol's binding by +0.01 eV, which is added to each method's value. They also decide between places within 0.08 eV.", "search": "At the core the learned potential PET-MAD made 47 relaxations, from unlike sites and from random leaps. DFT relaxed 5 structures: the lowest of those and some sites picked for their strain or bonding. The perfect crystal was searched likewise, with 1 in DFT.", "known_errors": "This kind of calculation narrowly missed its check against measurements. r²SCAN gave 9 of 13 bindings within a factor of 1.5 (median error 18%), while H in Al, N in Fe, O in Ta and Ag in Al were 36 to 70% too weak. Differences between like cases had 13 of 16 signs right, but a median error of 53%, where 50% was allowed. That covers only the hosts Al, Fe, Ni, Cu, Ag, Ta and W. In a test with embedded-atom potentials, this cell bound a vacancy 8% more strongly in W and 2% more strongly in Fe than a cell over twice as wide. In 5 DFT repeats, a line at least half as long again changed the binding by 0.015 eV (3%) on average. In 11 random cases, a search twice as wide and from another seed changed none by over 0.03 eV (3%). On nine bindings in Al, Cu, Mo and W, eight of them in smaller cells, r²SCAN in VASP differed by 0.012 eV (2%) on average, and by at most 0.035 eV (9%). On 27 in Al, Nb and Ta it differed by 0.029 eV (4%) on average, and most for Fe, whose moments differed too: by 0.12 eV (14%) in Ta, and by 0.23 eV in Nb, where our DFT code found no binding. In 58 tests of r²SCAN, PBEsol and RPBE on small cells, these settings gave forces within 0.5% of those at 600 eV with the default cores.", "doubts": ["Some of these results are doubtful; see the notes after them."], "binding_energy_eV": {"PBEsol": -0.03, "r²SCAN": -0.04, "RPBE": 0.0}, "second_code": {"about": "r²SCAN single points on the same structures and k-points, in VASP at 520 eV with its own PAW files and from the same starting moments, without the finer meshes' correction.", "binding_eV": {"our DFT code": -0.05}}, "by_place": {"about": "PBEsol's binding at each unlike place that it relaxed, on the relaxations' mesh, plus the finer meshes' change of the best place's binding. So the other rows can be 0.1 eV off.", "columns": ["x from the core's middle (Å)", "y", "the clean site's volume (% over the crystal's)", "nearest atoms", "binding (eV)"], "rows": [[0.8, -0.8, -3.5, "10 Nb at 2.51–3.10 Å", -0.03], [13.4, 0.0, 0.1, "14 Nb at 2.77–3.28 Å", -0.03, "between the dislocations"], [-1.0, -0.8, -3.5, "10 Nb at 2.51–3.11 Å", -0.04], [-1.8, -0.7, -3.3, "10 Nb at 2.51–3.13 Å", -0.07], [0.4, 1.9, 12.2, "10 Nb at 2.62–3.26 Å", -0.85]]}, "structures_in_PBEsol": {"about": "Of the main states. Atoms are given in Å from the guest, with z along the line, and at the core y normal to {110}. The crystal's nearest neighbours are 2.83 Å apart. A Löwdin charge depends on its basis, and suits only a comparison of the two places.", "clean_core": {"atoms_unlike_the_crystal's_by_common_neighbour_analysis_in_8.02_ang_of_line": {"other": 13}}, "at_the_core": {"ang_from_the_core's_middle": 1.1, "side": "the extra half-plane's (compressed)", "clean_site's_Voronoi_volume_percent_over_the_crystal's": -3.5, "nearest_atoms": "10 Nb at 2.51–3.10 Å", "ang_off_its_site": 0.16, "host_atoms_that_moved_over_0.3_bonds": 0, "Lowdin_charge_e": 0.21, "moment_added_to_the_cell_muB": 0.0, "atoms": ["Os 0.00 0.00 0.00", "Nb -2.49 0.24 -0.12", "Nb 2.50 0.35 0.03", "Nb -0.86 -2.22 1.29", "Nb 0.93 -2.18 -1.35", "Nb -0.28 2.51 -1.27", "Nb 0.84 0.13 2.69", "Nb -0.84 0.10 -2.71", "Nb 0.68 2.56 1.36", "Nb -1.68 0.19 2.53", "Nb 1.70 0.25 -2.59", "Nb 1.86 -2.17 1.30", "Nb -1.79 -2.23 -1.36", "Nb -2.61 2.70 1.28", "Nb 2.85 2.77 -1.32"]}, "in_the_perfect_crystal": {"nearest_atoms": "14 Nb at 2.78–3.26 Å", "ang_off_its_site": 0.0, "host_atoms_that_moved_over_0.3_bonds": 0, "Lowdin_charge_e": 0.2, "moment_added_to_the_cell_muB": 0.0, "atoms": ["Os 0.00 0.00 0.00", "Nb -0.93 2.27 1.31", "Nb 0.93 -2.27 -1.31", "Nb -2.78 0.00 0.00", "Nb 2.78 0.00 0.01", "Nb -0.93 -2.27 1.31", "Nb 0.93 2.27 -1.31", "Nb -0.92 0.00 -2.64", "Nb 0.92 0.00 2.64", "Nb -1.88 2.30 -1.34", "Nb -1.88 -2.30 -1.34", "Nb -1.88 0.00 2.66", "Nb 1.88 2.30 1.34", "Nb 1.88 0.00 -2.66", "Nb 1.88 -2.30 1.34"]}}, "notes_on_the_results": {"doubts": ["The defect is hardly bound or is repelled, so the value is only that of the best place tried, 1 Å from the core's middle, and would tend to zero farther out."]}, "run_times": ["PBEsol relaxation of the host alone in the dipole's cell, with a search for lower electronic states, in our DFT code (414 atoms): 116 s on one H200.", "a search of a defect's sites and shapes, with the learned potential PET-MAD, 2 runs (216 to 414 atoms): 67 to 132 s each on 16 vCPUs (AMD EPYC).", "PBEsol relaxation of the defect in the dipole's cell, with a search for lower electronic states, in our DFT code, 5 runs (414 atoms): 86 to 108 s each on one H100.", "PBEsol single point of the host alone in the dipole's cell, on a finer mesh, in our DFT code (414 atoms): 38 s on one H200.", "PBEsol single point of the defect in the dipole's cell, on a finer mesh, in our DFT code, 3 runs (414 atoms): 34 to 37 s each on one H100.", "r²SCAN single point of the defect in the dipole's cell, with a search for lower electronic states, in our DFT code (414 atoms): 154 s on one H100.", "r²SCAN single point of the host alone in the dipole's cell, with a search for lower electronic states, in our DFT code (414 atoms): 129 s on one H200.", "RPBE single point of the defect in the dipole's cell, with a search for lower electronic states, in our DFT code (414 atoms): 75 s on one H100.", "RPBE single point of the host alone in the dipole's cell, with a search for lower electronic states, in our DFT code (414 atoms): 71 s on one H200.", "PBEsol relaxation of the host alone in the perfect supercell, with a search for lower electronic states, in our DFT code (216 atoms): 700 s on 16 vCPUs (AMD EPYC).", "PBEsol relaxation of the defect in the perfect supercell, with a search for lower electronic states, in our DFT code (216 atoms): 28 s on one H100.", "PBEsol single point of the host alone in the perfect supercell, on a finer mesh, in our DFT code (216 atoms): 21 s on one H100.", "PBEsol single point of the defect in the perfect supercell, on a finer mesh, in our DFT code (216 atoms): 21 s on one H100.", "r²SCAN single point of the defect in the perfect supercell, with a search for lower electronic states, in our DFT code (216 atoms): 41 s on one H100.", "r²SCAN single point of the host alone in the perfect supercell, with a search for lower electronic states, in our DFT code (216 atoms): 1,502 s on 16 vCPUs (AMD EPYC).", "RPBE single point of the defect in the perfect supercell, with a search for lower electronic states, in our DFT code (216 atoms): 26 s on one H100.", "RPBE single point of the host alone in the perfect supercell, with a search for lower electronic states, in our DFT code (216 atoms): 779 s on 16 vCPUs (AMD EPYC)."]}